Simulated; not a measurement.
{"formula": "Cs3MnS3", "space_group": "Cmce", "property": "magnetic ground state among collinear orders", "method": {"name": "r²SCAN+rVV10", "program": "dft", "known_error": "On insulators without a U in our tests, it told rightly whether a magnet has a net moment or is an antiferromagnet in 124 of 135, missed measured ordered moments by 0.4 μB on average, and gave an order to 9 of 22 that really have none. Its competing phases and elements may have used any of our builds. Put on one zero, their energies agreed within 0.13 meV per atom in nine of ten, but about one magnetic run in fifty ended in another state."}, "notes": ["The moments are spins alone, and a site's is that within a sphere whose radius is about 0.4 of its atom's shortest bond.", "A label such as S2 counts that element's sites, in the structure's order.", "Without a U, the gap in r²SCAN+rVV10 of a compound with moments on an open d shell can be several times too narrow."], "caution": "Some of these results are doubtful; see the notes after them.", "structure": {"cell": {"a": 19.608, "b": 7.307, "c": 13.089}, "sites": [["Cs", "8f", 0, 0.1159, 0.1924], ["Cs", "16g", 0.1765, 0.1481, 0.8736], ["Mn", "8d", 0.4242, 0, 0], ["S", "8f", 0, 0.2255, 0.4504], ["S", "16g", 0.1456, 0.1365, 0.6136]], "relaxed_in": "r²SCAN+rVV10", "starting_structure": "a guess, made by putting other elements into another crystal's structure, and relaxing or resizing it with learned potentials"}, "values": {"magnetic_order": "antiferromagnetic", "kind_of_order_is_decided_in_this_method": true, "net_moment_μB_per_formula_unit": 0.0, "site_moments_μB": {"Mn": [3.36, -3.36], "S2": [0.03, -0.03]}, "list_of_orders": [{"order": "spins opposed in all of the Mn–Mn pairs at 2.97 Å, none at 7.31 Å, none at 7.50 Å and none at 7.75 Å", "energy_meV_per_magnetic_atom": -162}, {"order": "the ground state's order (spins opposed in all of the Mn–Mn pairs at 2.97 Å, none at 7.31 Å, none at 7.50 Å and all at 7.75 Å)", "energy_meV_per_magnetic_atom": -162}, {"order": "spins opposed in all of the Mn–Mn pairs at 2.97 Å, all at 7.31 Å, half at 7.50 Å and half at 7.75 Å", "energy_meV_per_magnetic_atom": -162}, {"order": "spins opposed in all of the Mn–Mn pairs at 2.97 Å, none at 7.31 Å, half at 7.50 Å and none at 7.75 Å", "energy_meV_per_magnetic_atom": -162}, {"order": "parallel spins", "energy_meV_per_magnetic_atom": 0}]}, "ground_state": {"method": "r²SCAN+rVV10", "program": "dft", "energy_above_hull_meV_per_atom": 23}, "notes_on_the_results": {"notes": ["By their coarse meshes of k-points, the list's energies can be several meV off.", "Spins are opposed in all of the Mn–Mn pairs at 2.97 Å. The spins form alternating (100) layers, 3.0 to 6.8 Å apart.", "No state is clearly lower than this one, of those found from 23 collinear starts. The list's distances and energies, per Mn, are from rougher runs with fewer k-points, on one structure close to the final one. With the two compared states relaxed and with the full k-points, this state lies 143 meV per Mn below parallel spins. The list leaves out further states, from −161 up. In the list, the state at 0 is a metal."]}}